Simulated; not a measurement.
{"subject": "A substitution in water: the Si–O bond of SiH(SiH₃)₂–OH, attacked in water by water, with 3 further water molecules", "context": "The cluster is a free molecule that stands for one site of silicon, with no lattice to hold it. The etchant is met in rinses and every aqueous bath. Clusters and etchants are crossed systematically, so this needn't be a workable etch, and one step's rate isn't a film's etch rate.", "cluster_smiles": "[SiH3][SiH:1]([SiH3])[OH:2]", "etchant_smiles": "[OH2:3]", "numbered_atoms": "1 is the centre, 2 leaves it, and 3 or an atom like it attacks. Protons on N, O, S and halogens are free to move, so the names are of the starting forms.", "total_charge": 0, "method": {"search": "A learned potential (OrbMol-v2), with a correction for the solvent that we fitted to DFT, searched at random for the complexes, intermediates and saddles, with protons passing directly or by way of the other molecules. It kept only paths on which the named etchant breaks the named bond, though a water may bind the centre too, and which leave the cluster's other bonds whole. So an attack by another of the molecules, on another bond or on a capping group may be faster. Most of that search ran on a quicker network that we taught to copy the potential, which then refined the lowest. All structures are closed shells, so no path by way of radicals, or of the solid's own electrons and holes, was searched.", "structures_and_vibrations": "B3LYP-D4 in PySCF, in a C-PCM continuum of water with SMD's radii (but at least 2 Å for metals), then converged the lowest candidates, followed each saddle downhill to both its ends by relaxations in short steps, and gave the vibrations, by differences of its forces. Its basis is def2-SVP on H to F, and def2-TZVP on heavier atoms without the main groups' f functions, with diffuse functions on N, chalcogens and halogens. Every structure, vibration and energy here is from DFT or beyond. ", "energies": "Final energies are single points by PySCF, in the def2-TZVPD basis with density fitting, in SMD's continuum of water at 25 °C, with SMD18's radii for Br and I and at least 2 Å for each metal. Elements past Kr have def2's scalar-relativistic core potentials, and there is no other relativity, no spin–orbit coupling and no counterpoise correction. The second continuum is C-PCM, with 1.2 times the van der Waals radii (1.32 Å for H, and at least 2.4 Å for metals) and no surface tensions. The values in a vacuum are on the same structures. There most ions with two or more negative charges don't bind their last electrons, which only the basis holds in. CCSD(T) is a composite estimate of its basis limit in a vacuum, with ωB97M-V's solvation energy added: Hartree–Fock in quadruple zeta, MP2's correlation extrapolated from triple and quadruple zeta (both by PySCF), and Psi4's DLPNO-CCSD(T) less its local MP2 in triple zeta, with its normal cut-offs, but for a tight one on pairs and looser ones on triples. The bases are jun-cc-pV(n+d)Z for H, B to F and Al to Cl, cc-pwCVnZ for the d block, and aug-cc-pwCVnZ less its highest diffuse shell for the heavier p block, with core potentials from Cu on. The d block's outer cores and the heavier p block's d shells are correlated, and other cores are frozen. On 14 small reactions of ours, the local approximation was 0.014 eV (0.6% of their mean size) from canonical CCSD(T) on average, and at most 0.04 eV (3%), and bound every complex a little too weakly.", "charges_and_bond_orders": "Charges, Wiberg's bond orders (both in intrinsic atomic orbitals) and frontier levels are ωB97M-V's in SMD. Atoms are numbered by their lines in that point's own structure, and angles are in degrees.", "free_energies": "A free energy adds to each method's energy the zero-point and thermal terms of a rigid rotor and harmonic oscillator, with Grimme's free-rotor entropy for soft modes, at 1 mol/L. Each state is the lowest arrangement that was found for it, with no symmetry number or entropy of conformers, so values are for one bond. Changes of conformer and of hydrogen bonds, the moves of protons away from an intermediate's centre or within the reactants' and products' complexes, and a metal's uptake of water are all taken to be fast.", "barriers_and_rates": "The barrier is the largest rise in free energy along the path, from the separate reactants, their complex, or any intermediate that is reached before that rise's top. B3LYP-D4, with estimated thermal terms, judges which minima off the path are so reached. But where such a minimum seemed deep enough to raise the barrier, and its way in lay within about 30 kJ/mol of that top, ωB97M-V at 25 °C settles it for all methods. Every method's barrier is along the path that is lowest by ωB97M-V, which needn't be its own lowest. Rates are Eyring's, with no tunnelling or recrossing. The continuum is that of pure water at 25 °C at every temperature, which is a rough stand-in for a hot or concentrated bath, and its own entropy is counted in the energy. Bringing molecules together costs a gas's entropy here, so a barrier from the separate reactants probably grows too fast with temperature, by roughly 15 kJ/mol in 100 K, and these rates give no reliable activation energy."}, "known_errors": "These calculations missed their check against measurements, in every method. On 31 measured rates of molecules in water, ωB97M-V's barriers are 13 kJ/mol (17%) off on average, which is over a hundredfold in rate. It orders 49 of 53 clearly different pairs of molecules' rates rightly, but its differences are about as far off as the measured ones are large. Against 19 etch rates of Si, Ge and their compounds, each taken as one site's barrier, it's 27 kJ/mol (30%) off, and orders only 16 of 21 clear pairs rightly, so it doesn't predict selectivities. Its 22 activation energies are 30 kJ/mol (51%) too low on average. No molecule tested an oxidation, fluoride's attack on Si, or any bond of Si or Ge but Si–O, and nothing tested HfO₂, ZrO₂, a low-k film or any III–V compound but AlN. For Si–O bonds, ωB97M-V's barriers are 13 kJ/mol (19%) too high on average for four methylsiloxanes with H₃O⁺ and OH⁻, but 30 (30%) too low against six etch rates of silica. In our own tests, three new searches in place of the one, with an earlier and less thorough way of following them up, moved 102 barriers by 4 kJ/mol (6%) on average, 13 of them by over 10, and by at most 26. Converging and vibrating the structures again in a triple-zeta basis on every atom moved 21 smaller cases' barriers by 1.2 kJ/mol (1.4%) on average, and by at most 4. The forces leave out the grid's response. Adding it, on a finer grid, moved 34 structures' free energies by 0.3 kJ/mol on average (0.4% of a typical barrier), and by at most 3.", "separate_reactants": {"about": "The zero of every level is the cluster alone at 1 mol/L, and the etchant together with its waters at 13.8 mol/L, which is pure water's 55.3 shared among such clusters, each in the continuum.", "cluster": {"centre": "Si2", "centre's_charge": 0.7, "centre's_neighbours": [{"atoms": "Si2–O1", "group": "OH, which leaves", "length_ang": 1.676, "bond_order": 0.74, "charge": -0.91, "hydrogen_bonds_accepted": 0}, {"atoms": "Si2–Si3", "group": "SiH₃", "length_ang": 2.355, "bond_order": 0.96, "charge": 0.35, "angle_from_the_leaving_atom": 112}, {"atoms": "Si2–Si4", "group": "SiH₃", "length_ang": 2.355, "bond_order": 0.96, "charge": 0.35, "angle_from_the_leaving_atom": 112}, {"atoms": "Si2–H6", "group": "H", "length_ang": 1.486, "bond_order": 0.93, "charge": -0.14, "angle_from_the_leaving_atom": 104}], "highest_filled_eV": -9.28, "lowest_empty_eV": 0.769}, "etchant_with_its_waters": {"molecules": "4 H₂O", "highest_filled_eV": -11.552}}, "mechanism": "associative: the centre takes a new group, and the bond breaks afterwards", "lowest_path_found": [{"point": "the reactants' complex", "molecules": "Si₃H₈O + 4 H₂O", "free_energy_at_25_C_kJ_per_mol": {"ωB97M-V": 12.8, "PBE0-D3(BJ)": 8.4, "r²SCAN-D4": 8.8, "LC-ωPBE-D3(BJ)": 10.9, "CCSD(T)": 15.4, "ωB97M-V in C-PCM": 15.7}, "energy_without_thermal_terms_by_ωB97M-V_kJ_per_mol": -34.2, "centre": "Si2", "centre's_charge": 0.68, "centre's_neighbours": [{"atoms": "Si2–O4", "group": "OH, which leaves", "length_ang": 1.669, "bond_order": 0.75, "charge": -0.9, "hydrogen_bonds_accepted": 1}, {"atoms": "Si2–Si1", "group": "SiH₃", "length_ang": 2.351, "bond_order": 0.98, "charge": 0.36, "angle_from_the_leaving_atom": 109}, {"atoms": "Si2–Si3", "group": "SiH₃", "length_ang": 2.354, "bond_order": 0.97, "charge": 0.34, "angle_from_the_leaving_atom": 112}, {"atoms": "Si2–H12", "group": "H", "length_ang": 1.492, "bond_order": 0.9, "charge": -0.16, "angle_from_the_leaving_atom": 110}]}, {"point": "saddle 1", "what": "Between the two ends of its descents, Si2–O7 forms, H20 moves from O6 to O8 and H21 moves from O7 to O6.", "unstable_mode_per_cm": "682i", "that_mode_mostly_changes": ["O8–H20", "O6–H20"], "free_energy_at_25_C_kJ_per_mol": {"ωB97M-V": 90.8, "PBE0-D3(BJ)": 81.0, "r²SCAN-D4": 74.3, "LC-ωPBE-D3(BJ)": 90.0, "CCSD(T)": 103.2, "ωB97M-V in C-PCM": 97.7}, "energy_without_thermal_terms_by_ωB97M-V_kJ_per_mol": 45.4, "note": "By ωB97M-V, with the thermal terms, it lies under a neighbouring minimum, and so is no barrier from that side.", "centre": "Si2", "centre's_charge": 0.8, "centre's_neighbours": [{"atoms": "Si2–O4", "group": "OH, which leaves", "length_ang": 1.735, "bond_order": 0.62, "charge": -0.87, "hydrogen_bonds_accepted": 1}, {"atoms": "Si2–Si1", "group": "SiH₃", "length_ang": 2.357, "bond_order": 0.92, "charge": 0.3, "angle_from_the_leaving_atom": 121}, {"atoms": "Si2–Si3", "group": "SiH₃", "length_ang": 2.361, "bond_order": 0.93, "charge": 0.31, "angle_from_the_leaving_atom": 125}, {"atoms": "Si2–O7", "group": "OH", "length_ang": 1.849, "bond_order": 0.43, "charge": -0.88, "hydrogen_bonds_accepted": 1, "angle_from_the_leaving_atom": 85}, {"atoms": "Si2–H12", "group": "H", "length_ang": 1.573, "bond_order": 0.74, "charge": -0.29, "angle_from_the_leaving_atom": 89}], "other_changing_bonds": [{"atoms": "O6–H20", "length_ang": 1.187, "bond_order": 0.44}, {"atoms": "O6–H21", "length_ang": 1.056, "bond_order": 0.6}, {"atoms": "O7–H21", "length_ang": 1.455, "bond_order": 0.24}, {"atoms": "O8–H20", "length_ang": 1.232, "bond_order": 0.4}]}, {"point": "intermediate 1", "what": "an adduct", "molecules": "Si₃H₉O₂⁻ + H₃O⁺ + 2 H₂O", "free_energy_at_25_C_kJ_per_mol": {"ωB97M-V": 95.8, "PBE0-D3(BJ)": 89.3, "r²SCAN-D4": 80.8, "LC-ωPBE-D3(BJ)": 97.4, "CCSD(T)": 106.8, "ωB97M-V in C-PCM": 100.3}, "energy_without_thermal_terms_by_ωB97M-V_kJ_per_mol": 37.7, "centre": "Si2", "centre's_charge": 0.79, "centre's_neighbours": [{"atoms": "Si2–O4", "group": "OH, which leaves", "length_ang": 1.746, "bond_order": 0.6, "charge": -0.82, "hydrogen_bonds_accepted": 1}, {"atoms": "Si2–Si1", "group": "SiH₃", "length_ang": 2.359, "bond_order": 0.93, "charge": 0.3, "angle_from_the_leaving_atom": 123}, {"atoms": "Si2–Si3", "group": "SiH₃", "length_ang": 2.358, "bond_order": 0.93, "charge": 0.3, "angle_from_the_leaving_atom": 123}, {"atoms": "Si2–O5", "group": "OH", "length_ang": 1.838, "bond_order": 0.44, "charge": -0.87, "hydrogen_bonds_accepted": 2, "angle_from_the_leaving_atom": 84}, {"atoms": "Si2–H12", "group": "H", "length_ang": 1.567, "bond_order": 0.75, "charge": -0.28, "angle_from_the_leaving_atom": 88}]}, {"point": "saddle 2", "what": "Between the two ends of its descents, H24 moves from O8 to O4.", "unstable_mode_per_cm": "498i", "that_mode_mostly_changes": ["O8–H24", "O4–H24"], "free_energy_at_25_C_kJ_per_mol": {"ωB97M-V": 90.2, "PBE0-D3(BJ)": 84.7, "r²SCAN-D4": 75.8, "LC-ωPBE-D3(BJ)": 91.3, "CCSD(T)": 101.0, "ωB97M-V in C-PCM": 93.6}, "energy_without_thermal_terms_by_ωB97M-V_kJ_per_mol": 39.7, "note": "By ωB97M-V, with the thermal terms, it lies under a neighbouring minimum, and so is no barrier from that side.", "centre": "Si2", "centre's_charge": 0.78, "centre's_neighbours": [{"atoms": "Si2–O4", "group": "OH₂, which leaves", "length_ang": 1.787, "bond_order": 0.54, "charge": -0.74, "hydrogen_bonds_accepted": 0}, {"atoms": "Si2–Si1", "group": "SiH₃", "length_ang": 2.358, "bond_order": 0.93, "charge": 0.31, "angle_from_the_leaving_atom": 123}, {"atoms": "Si2–Si3", "group": "SiH₃", "length_ang": 2.357, "bond_order": 0.93, "charge": 0.31, "angle_from_the_leaving_atom": 122}, {"atoms": "Si2–O5", "group": "OH", "length_ang": 1.817, "bond_order": 0.46, "charge": -0.87, "hydrogen_bonds_accepted": 2, "angle_from_the_leaving_atom": 83}, {"atoms": "Si2–H12", "group": "H", "length_ang": 1.554, "bond_order": 0.77, "charge": -0.26, "angle_from_the_leaving_atom": 85}], "other_changing_bonds": [{"atoms": "O4–H24", "length_ang": 1.186, "bond_order": 0.44}, {"atoms": "O8–H24", "length_ang": 1.23, "bond_order": 0.4}]}, {"point": "intermediate 2", "what": "an adduct", "molecules": "Si₃H₁₀O₂ + 3 H₂O", "free_energy_at_25_C_kJ_per_mol": {"ωB97M-V": 83.9, "PBE0-D3(BJ)": 83.4, "r²SCAN-D4": 78.8, "LC-ωPBE-D3(BJ)": 86.9, "CCSD(T)": 92.1, "ωB97M-V in C-PCM": 85.1}, "energy_without_thermal_terms_by_ωB97M-V_kJ_per_mol": 36.4, "centre": "Si2", "centre's_charge": 0.78, "centre's_neighbours": [{"atoms": "Si2–O4", "group": "OH₂, which leaves", "length_ang": 1.835, "bond_order": 0.49, "charge": -0.7, "hydrogen_bonds_accepted": 0}, {"atoms": "Si2–Si1", "group": "SiH₃", "length_ang": 2.357, "bond_order": 0.93, "charge": 0.32, "angle_from_the_leaving_atom": 120}, {"atoms": "Si2–Si3", "group": "SiH₃", "length_ang": 2.353, "bond_order": 0.94, "charge": 0.32, "angle_from_the_leaving_atom": 123}, {"atoms": "Si2–O8", "group": "OH", "length_ang": 1.777, "bond_order": 0.52, "charge": -0.91, "hydrogen_bonds_accepted": 1, "angle_from_the_leaving_atom": 86}, {"atoms": "Si2–H12", "group": "H", "length_ang": 1.552, "bond_order": 0.75, "charge": -0.28, "angle_from_the_leaving_atom": 83}], "imaginary_modes_counted_as_real_per_cm": ["54i"]}, {"point": "saddle 3", "what": "Between the two ends of its descents, Si2–O4 breaks.", "unstable_mode_per_cm": "72i", "that_mode_mostly_changes": ["Si2–O4"], "free_energy_at_25_C_kJ_per_mol": {"ωB97M-V": 86.1, "PBE0-D3(BJ)": 86.1, "r²SCAN-D4": 82.2, "LC-ωPBE-D3(BJ)": 89.5, "CCSD(T)": 94.3, "ωB97M-V in C-PCM": 88.4}, "energy_without_thermal_terms_by_ωB97M-V_kJ_per_mol": 37.3, "centre": "Si2", "centre's_charge": 0.77, "centre's_neighbours": [{"atoms": "Si2–O4", "group": "OH₂, which leaves", "length_ang": 1.904, "bond_order": 0.43, "charge": -0.71, "hydrogen_bonds_accepted": 0}, {"atoms": "Si2–Si1", "group": "SiH₃", "length_ang": 2.347, "bond_order": 0.95, "charge": 0.33, "angle_from_the_leaving_atom": 109}, {"atoms": "Si2–Si3", "group": "SiH₃", "length_ang": 2.373, "bond_order": 0.91, "charge": 0.3, "angle_from_the_leaving_atom": 141}, {"atoms": "Si2–O7", "group": "OH", "length_ang": 1.757, "bond_order": 0.56, "charge": -0.9, "hydrogen_bonds_accepted": 1, "angle_from_the_leaving_atom": 85}, {"atoms": "Si2–H12", "group": "H", "length_ang": 1.533, "bond_order": 0.79, "charge": -0.25, "angle_from_the_leaving_atom": 82}]}, {"point": "the products' complex", "molecules": "Si₃H₈O + 4 H₂O", "free_energy_at_25_C_kJ_per_mol": {"ωB97M-V": 12.9, "PBE0-D3(BJ)": 8.7, "r²SCAN-D4": 8.9, "LC-ωPBE-D3(BJ)": 11.3, "CCSD(T)": 15.2, "ωB97M-V in C-PCM": 14.8}, "energy_without_thermal_terms_by_ωB97M-V_kJ_per_mol": -33.3, "centre": "Si2", "centre's_charge": 0.68, "centre's_neighbours": [{"atoms": "Si2–O4", "group": "OH₂, which leaves", "length_ang": 3.711, "bond_order": 0, "charge": -0.78, "hydrogen_bonds_accepted": 1}, {"atoms": "Si2–Si1", "group": "SiH₃", "length_ang": 2.354, "bond_order": 0.97, "charge": 0.34}, {"atoms": "Si2–Si3", "group": "SiH₃", "length_ang": 2.351, "bond_order": 0.98, "charge": 0.36}, {"atoms": "Si2–O5", "group": "OH", "length_ang": 1.669, "bond_order": 0.75, "charge": -0.9, "hydrogen_bonds_accepted": 1}, {"atoms": "Si2–H12", "group": "H", "length_ang": 1.492, "bond_order": 0.9, "charge": -0.16}]}], "barrier": {"at_25_C_kJ_per_mol": {"ωB97M-V": 95.8, "PBE0-D3(BJ)": 89.3, "r²SCAN-D4": 82.2, "LC-ωPBE-D3(BJ)": 97.4, "CCSD(T)": 106.8, "ωB97M-V in C-PCM": 100.3}, "range_over_the_methods_kJ_per_mol": 24.6, "that_range_as_percent_of_ωB97M-V's_barrier": 26, "by_ωB97M-V_it_runs": "from the separate reactants to intermediate 1", "its_parts_by_ωB97M-V_kJ_per_mol": {"energy_in_a_vacuum": 36.9, "the_continuum": 0.8, "zero_point_energy": 10.3, "thermal_enthalpy": -4.1, "minus_T_times_entropy": 52.0}, "the_same_rise_by_the_structures'_B3LYP-D4_kJ_per_mol": 103.1}, "rates": [{"celsius": 25, "barrier_by_ωB97M-V_kJ_per_mol": 95.8, "log10_of_the_rate_per_second_in_pure_water": {"ωB97M-V": -4.0, "PBE0-D3(BJ)": -2.9, "r²SCAN-D4": -1.6, "LC-ωPBE-D3(BJ)": -4.3, "CCSD(T)": -5.9, "ωB97M-V in C-PCM": -4.8}}, {"celsius": 80, "barrier_by_ωB97M-V_kJ_per_mol": 105.8, "log10_of_the_rate_per_second_in_pure_water": {"ωB97M-V": -2.8, "PBE0-D3(BJ)": -1.8, "r²SCAN-D4": -0.6, "LC-ωPBE-D3(BJ)": -3.0, "CCSD(T)": -4.4, "ωB97M-V in C-PCM": -3.4}}, {"celsius": 160, "barrier_by_ωB97M-V_kJ_per_mol": 120.5, "log10_of_the_rate_per_second_in_pure_water": {"ωB97M-V": -1.6, "PBE0-D3(BJ)": -0.8, "r²SCAN-D4": 0.2, "LC-ωPBE-D3(BJ)": -1.8, "CCSD(T)": -2.9, "ωB97M-V in C-PCM": -2.1}}], "another_path": {"mechanism": "associative: the centre takes a new group, and the bond breaks afterwards", "points": ["the reactants' complex", {"point": "saddle 4", "what": "Between the two ends of its descents, Si2–O7 forms.", "unstable_mode_per_cm": "74i", "that_mode_mostly_changes": ["Si2–O7"], "free_energy_at_25_C_kJ_per_mol": {"ωB97M-V": 86.5, "PBE0-D3(BJ)": 87.1, "r²SCAN-D4": 82.9, "LC-ωPBE-D3(BJ)": 90.5, "CCSD(T)": 94.2, "ωB97M-V in C-PCM": 88.6}, "energy_without_thermal_terms_by_ωB97M-V_kJ_per_mol": 37.6, "centre": "Si2", "centre's_charge": 0.77, "centre's_neighbours": [{"atoms": "Si2–O4", "group": "OH, which leaves", "length_ang": 1.756, "bond_order": 0.57, "charge": -0.9, "hydrogen_bonds_accepted": 1}, {"atoms": "Si2–Si1", "group": "SiH₃", "length_ang": 2.373, "bond_order": 0.91, "charge": 0.3, "angle_from_the_leaving_atom": 91}, {"atoms": "Si2–Si3", "group": "SiH₃", "length_ang": 2.347, "bond_order": 0.95, "charge": 0.33, "angle_from_the_leaving_atom": 104}, {"atoms": "Si2–O7", "group": "OH₂", "length_ang": 1.908, "bond_order": 0.43, "charge": -0.71, "hydrogen_bonds_accepted": 0, "angle_from_the_leaving_atom": 85}, {"atoms": "Si2–H12", "group": "H", "length_ang": 1.533, "bond_order": 0.79, "charge": -0.25, "angle_from_the_leaving_atom": 159}], "other_imaginary_modes_counted_as_real_per_cm": ["40i"]}, {"point": "intermediate 3", "what": "an adduct", "molecules": "Si₃H₁₀O₂ + 3 H₂O", "free_energy_at_25_C_kJ_per_mol": {"ωB97M-V": 83.1, "PBE0-D3(BJ)": 82.7, "r²SCAN-D4": 78.1, "LC-ωPBE-D3(BJ)": 86.3, "CCSD(T)": 91.0, "ωB97M-V in C-PCM": 84.7}, "energy_without_thermal_terms_by_ωB97M-V_kJ_per_mol": 36.1, "centre": "Si2", "centre's_charge": 0.78, "centre's_neighbours": [{"atoms": "Si2–O4", "group": "OH, which leaves", "length_ang": 1.777, "bond_order": 0.52, "charge": -0.91, "hydrogen_bonds_accepted": 1}, {"atoms": "Si2–Si1", "group": "SiH₃", "length_ang": 2.357, "bond_order": 0.94, "charge": 0.32, "angle_from_the_leaving_atom": 98}, {"atoms": "Si2–Si3", "group": "SiH₃", "length_ang": 2.353, "bond_order": 0.94, "charge": 0.32, "angle_from_the_leaving_atom": 94}, {"atoms": "Si2–O5", "group": "OH₂", "length_ang": 1.835, "bond_order": 0.49, "charge": -0.7, "hydrogen_bonds_accepted": 0, "angle_from_the_leaving_atom": 86}, {"atoms": "Si2–H12", "group": "H", "length_ang": 1.552, "bond_order": 0.75, "charge": -0.28, "angle_from_the_leaving_atom": 169}], "imaginary_modes_counted_as_real_per_cm": ["78i"]}, {"point": "saddle 5", "what": "Between the two ends of its descents, H22 moves from O7 to O8 and H24 moves from O8 to O6.", "unstable_mode_per_cm": "528i", "that_mode_mostly_changes": ["O8–H24", "O6–H24"], "free_energy_at_25_C_kJ_per_mol": {"ωB97M-V": 93.5, "PBE0-D3(BJ)": 84.5, "r²SCAN-D4": 77.2, "LC-ωPBE-D3(BJ)": 92.8, "CCSD(T)": 107.8, "ωB97M-V in C-PCM": 98.9}, "energy_without_thermal_terms_by_ωB97M-V_kJ_per_mol": 48.2, "note": "By ωB97M-V, with the thermal terms, it lies under a neighbouring minimum, and so is no barrier from that side.", "centre": "Si2", "centre's_charge": 0.82, "centre's_neighbours": [{"atoms": "Si2–O4", "group": "OH, which leaves", "length_ang": 1.804, "bond_order": 0.48, "charge": -0.91, "hydrogen_bonds_accepted": 1}, {"atoms": "Si2–Si1", "group": "SiH₃", "length_ang": 2.357, "bond_order": 0.92, "charge": 0.29, "angle_from_the_leaving_atom": 93}, {"atoms": "Si2–Si3", "group": "SiH₃", "length_ang": 2.357, "bond_order": 0.92, "charge": 0.3, "angle_from_the_leaving_atom": 98}, {"atoms": "Si2–O7", "group": "OH", "length_ang": 1.748, "bond_order": 0.6, "charge": -0.85, "hydrogen_bonds_accepted": 1, "angle_from_the_leaving_atom": 88}, {"atoms": "Si2–H12", "group": "H", "length_ang": 1.582, "bond_order": 0.71, "charge": -0.3, "angle_from_the_leaving_atom": 174}], "other_changing_bonds": [{"atoms": "O6–H24", "length_ang": 1.19, "bond_order": 0.44}, {"atoms": "O7–H22", "length_ang": 1.542, "bond_order": 0.18}, {"atoms": "O8–H22", "length_ang": 1.025, "bond_order": 0.66}, {"atoms": "O8–H24", "length_ang": 1.226, "bond_order": 0.4}]}, "intermediate 1", "saddle 2", "intermediate 2", "saddle 3", "the products' complex"], "barrier_at_25_C_kJ_per_mol": {"ωB97M-V": 95.8, "PBE0-D3(BJ)": 89.3, "r²SCAN-D4": 82.9, "LC-ωPBE-D3(BJ)": 97.4, "CCSD(T)": 107.8, "ωB97M-V in C-PCM": 100.3}}, "other_saddles_or_held_points": {"about": "These are the structures' own B3LYP-D4 energies, with no thermal terms, above the reactants' complex. None is on the paths above.", "list": [{"between": ["the products' complex", "intermediate 1"], "is_a_saddle": true, "energy_kJ_per_mol": 94.0, "changing_bonds_ang": ["Si–O 1.85", "O–H 1.46", "O–H 1.24", "O–H 1.18", "O–H 1.05"]}, {"between": ["the reactants' complex", "intermediate 2"], "is_a_saddle": true, "energy_kJ_per_mol": 102.7, "changing_bonds_ang": ["Si–O 1.84", "O–H 1.51", "O–H 1.04", "O–H 1.25", "O–H 1.04", "O–H 1.18", "O–H 1.51"]}]}, "starts_in_the_search": 10036, "series": ["Si–OH, with H or SiH₃ on the centre, in which what changes is the number of SiH₃ groups on the centre", "SiH(SiH₃)₂–OH with each etchant"], "structures_ang": {"the separate cluster": ["O -0.884 -1.201 -1.616", "Si -0.354 0.138 -0.758", "Si -1.498 0.364 1.288", "Si 1.972 0.069 -0.392", "H -0.777 -2.074 -1.207", "H -0.682 1.289 -1.640", "H -1.045 1.600 1.982", "H -2.969 0.446 1.080", "H -1.213 -0.800 2.169", "H 2.719 -0.046 -1.674", "H 2.406 1.311 0.303", "H 2.326 -1.096 0.463"], "the reactants' complex": ["Si -2.325 -1.439 1.217", "Si -0.008 -1.654 0.875", "Si 1.142 -0.058 2.168", "O 0.307 -1.483 -0.755", "O 2.489 -0.156 -1.420", "O -1.457 -0.075 -2.309", "O 1.628 2.364 -0.931", "O -1.085 2.115 -0.708", "H -2.757 -0.033 1.000", "H -2.650 -1.821 2.617", "H -3.096 -2.315 0.294", "H 0.413 -3.012 1.328", "H 0.648 1.314 1.881", "H 2.608 -0.094 1.918", "H 0.904 -0.350 3.608", "H 1.165 -1.029 -1.013", "H 3.231 -0.331 -0.821", "H 2.229 0.788 -1.246", "H -0.860 -0.679 -1.806", "H -2.325 -0.506 -2.303", "H 0.642 2.303 -0.849", "H 1.784 2.972 -1.669", "H -1.310 1.333 -1.271", "H -1.317 1.846 0.194"], "saddle 1": ["Si 0.004 0.202 -2.115", "Si -0.950 -0.858 -0.239", "Si -1.850 -2.992 -0.697", "O -1.076 -0.031 1.280", "O 0.873 3.643 0.202", "O 2.450 0.002 1.278", "O 0.636 -1.517 0.447", "O 0.845 1.648 1.995", "H -0.850 -0.023 -3.320", "H 1.395 -0.189 -2.497", "H 0.043 1.686 -1.924", "H -2.345 -0.257 -0.649", "H -2.608 -2.945 -1.983", "H -0.906 -4.148 -0.797", "H -2.846 -3.374 0.352", "H -1.923 0.436 1.333", "H 0.235 4.351 0.386", "H 0.582 3.264 -0.645", "H 2.902 -0.411 2.032", "H 1.745 0.871 1.672", "H 1.733 -0.688 0.923", "H 1.030 -2.164 -0.156", "H 0.836 2.410 1.350", "H 0.044 1.084 1.772"], "intermediate 1": ["Si -0.724 -2.173 1.769", "Si 0.575 -0.979 0.204", "Si 2.725 -0.383 0.972", "O 0.049 -0.688 -1.435", "O -0.195 0.653 0.552", "O -2.723 1.113 -0.245", "O 0.349 2.777 -1.009", "O -1.234 1.241 -2.354", "H -1.855 -2.872 1.084", "H 0.098 -3.246 2.406", "H -1.347 -1.391 2.881", "H 1.167 -2.340 -0.299", "H 2.827 0.786 1.898", "H 3.619 -0.064 -0.184", "H 3.356 -1.542 1.672", "H 0.285 -1.412 -2.032", "H -0.091 0.885 1.487", "H -0.624 1.984 -2.016", "H -3.272 0.317 -0.170", "H -1.854 0.883 0.188", "H 0.284 2.036 -0.343", "H 1.273 2.787 -1.302", "H -1.996 1.241 -1.677", "H -0.694 0.385 -2.048"], "saddle 2": ["Si -0.777 -2.150 1.866", "Si 0.541 -1.083 0.229", "Si 2.733 -0.557 0.919", "O -0.023 -0.820 -1.446", "O -0.145 0.580 0.488", "O -2.711 1.045 -0.302", "O 0.700 2.564 -1.177", "O -1.121 1.082 -2.452", "H -1.990 -2.763 1.243", "H -0.013 -3.273 2.484", "H -1.277 -1.292 2.982", "H 1.024 -2.464 -0.294", "H 2.875 0.590 1.866", "H 3.588 -0.224 -0.262", "H 3.364 -1.744 1.569", "H 0.153 -1.551 -2.057", "H -0.033 0.858 1.410", "H -0.492 1.806 -2.179", "H -1.826 0.887 0.121", "H -3.031 1.879 0.073", "H 0.465 1.912 -0.465", "H 0.446 3.431 -0.826", "H -1.888 1.188 -1.823", "H -0.563 0.098 -1.967"], "intermediate 2": ["Si 2.300 -0.026 2.115", "Si 0.668 -0.402 0.456", "Si -0.137 -2.607 0.294", "O 0.267 0.906 -0.766", "O -3.197 -0.083 0.271", "O -2.074 1.938 -1.148", "O 1.535 1.097 -3.053", "O -0.751 0.167 1.361", "H 1.828 0.123 3.523", "H 3.093 1.204 1.811", "H 3.276 -1.157 2.096", "H 1.795 -0.734 -0.559", "H -0.759 -2.837 -1.045", "H 1.019 -3.549 0.379", "H -1.143 -3.051 1.303", "H 0.777 0.950 -1.634", "H -3.880 0.089 0.936", "H -2.333 -0.065 0.765", "H -2.651 1.294 -0.661", "H -0.647 1.347 -0.870", "H 1.464 0.280 -3.573", "H 2.490 1.223 -2.926", "H -0.736 1.101 1.627", "H -2.205 2.790 -0.703"], "saddle 3": ["Si -0.722 2.614 1.325", "Si -0.575 0.599 0.131", "Si -2.276 0.527 -1.523", "O 0.784 -0.484 0.908", "O 2.531 -1.784 -0.536", "O 0.132 -2.102 2.903", "O 0.632 0.942 -1.099", "O 1.327 -1.006 -2.869", "H -0.265 3.816 0.569", "H 0.078 2.580 2.585", "H -2.138 2.858 1.728", "H -1.463 -0.216 1.079", "H -3.605 0.729 -0.870", "H -2.191 1.508 -2.647", "H -2.346 -0.820 -2.171", "H 0.514 -1.086 1.663", "H 1.501 -0.946 0.359", "H 3.426 -1.410 -0.522", "H 0.207 -1.653 3.761", "H -0.800 -2.370 2.849", "H 1.529 1.121 -0.774", "H 0.979 -0.260 -2.315", "H 0.550 -1.545 -3.083", "H 2.190 -1.613 -1.451"], "the products' complex": ["Si -0.881 -2.235 -0.399", "Si 1.090 -1.427 0.603", "Si 0.680 -0.890 2.855", "O 0.928 0.322 -2.666", "O 1.674 -0.064 -0.163", "O 0.973 2.316 0.995", "O -1.605 1.172 -2.236", "O -1.663 1.787 0.425", "H -1.254 -3.519 0.255", "H -0.702 -2.485 -1.854", "H -2.002 -1.277 -0.218", "H 2.114 -2.511 0.552", "H 0.355 -2.137 3.599", "H -0.472 0.042 2.972", "H 1.866 -0.256 3.491", "H 0.876 -0.504 -3.171", "H 1.438 0.059 -1.132", "H 1.337 1.517 0.543", "H -0.730 2.013 0.669", "H 1.325 3.071 0.500", "H -0.013 0.627 -2.566", "H -1.822 1.988 -2.710", "H -1.652 1.410 -1.274", "H -1.862 0.982 0.927"], "saddle 4": ["Si -2.752 0.382 0.413", "Si -0.663 -0.485 -0.306", "Si -1.012 -2.031 -2.036", "O -0.305 1.011 -1.153", "O 2.119 -2.120 1.986", "O 2.546 1.769 0.342", "O 1.193 -0.467 0.133", "O 0.229 3.223 0.332", "H -3.509 1.253 -0.536", "H -3.652 -0.758 0.768", "H -2.609 1.183 1.668", "H -0.696 -1.505 0.838", "H -1.386 -1.420 -3.345", "H 0.195 -2.872 -2.292", "H -2.110 -2.968 -1.659", "H 3.017 1.812 1.189", "H 1.504 -2.211 2.732", "H 2.220 -3.022 1.642", "H 1.814 2.432 0.412", "H 0.505 1.014 -1.689", "H 1.736 0.386 0.196", "H 1.509 -1.106 0.836", "H 0.196 4.017 -0.224", "H -0.090 2.484 -0.247"], "intermediate 3": ["Si -1.369 -2.828 -0.103", "Si -0.673 -0.578 -0.198", "Si -1.655 0.734 -1.887", "O 0.837 -0.813 -1.104", "O 0.377 0.108 1.141", "O -0.686 1.236 3.257", "O 2.719 1.153 0.774", "O 2.249 1.332 -1.893", "H -0.777 -3.771 -1.098", "H -1.090 -3.416 1.243", "H -2.852 -2.882 -0.274", "H -1.824 -0.194 0.771", "H -3.118 0.441 -1.929", "H -1.133 0.577 -3.276", "H -1.534 2.187 -1.557", "H 1.503 -1.378 -0.678", "H -0.060 0.528 1.946", "H 1.311 0.497 1.000", "H -0.760 0.608 3.993", "H -1.598 1.523 3.087", "H 2.771 2.016 1.213", "H 2.699 1.347 -0.198", "H 2.944 1.065 -2.513", "H 1.718 0.508 -1.717"], "saddle 5": ["Si 0.469 -0.494 -2.194", "Si 0.824 -1.068 0.064", "Si 0.772 -3.390 0.465", "O -0.878 -0.703 0.537", "O -2.446 1.124 -0.517", "O -0.790 3.055 -0.231", "O 1.335 0.026 1.329", "O 0.359 2.356 1.776", "H -0.927 -0.429 -2.726", "H 1.076 0.839 -2.499", "H 1.203 -1.475 -3.050", "H 2.349 -1.232 -0.323", "H -0.555 -4.038 0.703", "H 1.389 -4.106 -0.693", "H 1.611 -3.753 1.650", "H -1.041 -0.705 1.493", "H -1.873 0.385 -0.141", "H -2.640 0.869 -1.431", "H -1.259 3.893 -0.084", "H -1.498 2.334 -0.413", "H 2.301 0.079 1.386", "H 0.727 1.413 1.616", "H -0.274 2.288 2.511", "H -0.235 2.732 0.772"]}, "run_times": ["search by a learned potential (OrbMol-v2) plus a model of solvation (24 atoms): 982 s on 32 vCPUs (AMD EPYC).", "convergence of saddles, with the descents to their ends, by B3LYP-D4 in C-PCM water, in PySCF, 8 runs (24 atoms): 273 to 1,026 s each on 8 vCPUs (AMD EPYC, Intel Xeon).", "relaxation of the lowest candidates by B3LYP-D4 in C-PCM water, in PySCF, 7 runs (24 atoms): 66 to 2,158 s each on 8 vCPUs (AMD EPYC, Intel Xeon).", "vibrations by B3LYP-D4 in C-PCM water, in PySCF, 10 runs (24 atoms): 416 to 770 s each on 16 vCPUs (AMD EPYC, Intel Xeon).", "def2-TZVPD single points in PySCF, in four functionals in SMD water, and in ωB97M-V also in C-PCM and a vacuum, 14 runs (3 to 24 atoms): 18 to 722 s each on 4 vCPUs (AMD EPYC, Intel Xeon).", "search by a learned potential (OrbMol-v2) plus a model of solvation, 2 runs (12 atoms): 17 to 287 s each on 16 vCPUs (AMD EPYC).", "relaxation of the lowest candidates by B3LYP-D4 in C-PCM water, in PySCF, 3 runs (3 to 12 atoms): 17 to 133 s each on 4 vCPUs (AMD EPYC).", "vibrations by B3LYP-D4 in C-PCM water, in PySCF, 3 runs (3 to 12 atoms): 7 to 235 s each on 4 vCPUs (AMD EPYC, Intel Xeon).", "search by a learned potential (OrbMol-v2) plus a model of solvation (3 atoms): 10 s on 4 vCPUs (AMD EPYC)."]}